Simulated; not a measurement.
{"property": "nucleation of a metal on a surface: a small cluster, flat against heaped", "metal": "Ru", "atoms": 5, "substrate": "β-Si₃N₄(10-10) with 4.5 NH₂ and 4.5 NH per nm²", "series": ["Ru clusters on β-Si₃N₄(10-10) with 4.5 NH₂ and 4.5 NH per nm², by the number of atoms", "Clusters of 5 atoms on β-Si₃N₄(10-10) with 4.5 NH₂ and 4.5 NH per nm², by the metal", "Clusters of 5 Ru atoms, by the substrate"], "slab": "The slab was cut from the bulk crystal, with six planes of Si. Its lowest layers are held at the bulk's places, and their cut bonds are capped with H. Its top was annealed with the learned potential PET-MAD-S 1.6, and r²SCAN+rVV10 then chose among several forms. Its cell has 120 atoms.", "method": "Plane-wave PAW DFT, with a dipole correction, a 2×2 k-mesh and 0.03 eV of Gaussian smearing, from which the energies are extrapolated to none. r²SCAN+rVV10 (cutoff 510 eV) chose the structures. PBEsol (510 eV) and rev-vdW-DF2 (510 eV) relaxed those again wherever they give a value, with no wider search. All are on r²SCAN+rVV10's lattice. In the DFT code each final energy had a search for lower electronic states with collinear spins, which doesn't try every magnetic order. There is no spin–orbit, zero-point or thermal term, and no vibrations were calculated. The free atom is in each method's lowest state, which needn't be the real atom's.", "search": "The learned potentials PET-MAD-S v1.6.0 and PET-OMat-S v1.0.0 (with D3) and a third one relaxed 566 random, grown and altered starts, some of them as deep as the lone adatom, and any that split or came within 4.3 Å of its periodic image was dropped. r²SCAN+rVV10 at 450 eV on a 1×1 k-mesh shifted off Γ began to relax 45 of their low structures, and went on with 15, of which 5 had the full settings. A potential also chose some of the relaxations' steps, but every structure here ends on DFT's own forces (at most 0.06 eV/Å, or 0.08 in the other relaxed methods). rev-vdW-DF2's values for the heaped cluster of 4 are from another structure, which another search had chosen, and which is 0.15 eV lower in that method.", "definitions": "A cluster is heaped if an atom sits on top of others, or stands over 1.2 Å above one and clearly further from the slab, so an upright one counts. Any other is called flat, and can be tilted, puckered or even three-dimensional. Either may be a saddle. One under which a bond of the slab has parted counts apart, as reacted. Reactions, alloying and defects weren't searched for. But for their difference, the energies are of the lower of flat and heaped, and a positive binding is a gain.", "known_errors": "This method missed our own marks against measurements. In r²SCAN+rVV10, dimers' binding on metals had a median error of 47% (0.09 eV; always guessing the measured median gives 34%), too strong in 6 of 14, with the right sign in 10 of 11 changes over 0.1 eV. Lone atoms' binding, nearly all on metals, had a median error of 26% (0.53 eV; always guessing the measured median gives 15%), too strong in 21 of 26, with the right sign in 48 of 62 changes over 0.1 eV. Whether the flat cluster of six is the lower gave the observed wetting in 50 of 59 pairs, and wrongly said 'wets' in 9 and 'does not wet' in 0, while guessing that metals alone are wetted gets 50. No nitride, silica or passivated face was among these. A search of twice the effort from another seed, on 25 random pairs of this sort, ended over 0.1 eV lower for 8 of 129 structures and as much higher for 1 (by at most 1.2 eV, or 11% of that one's binding against free atoms). It found 6 forms that the first hadn't, and missed 3. With a denser mesh (and a metal one layer thicker) or a wider sheet, the binding per atom of 12 clusters of four against free atoms moved by at most 0.09 eV (2%). Heaped less flat moved by at most 0.11 eV (10% of its mean size), but for one case whose new search missed the lowest heap, by 2.0 eV.", "doubts": ["Some of these results are doubtful; see the notes after them."], "note": "Its flat form's atoms differ in height by 1.2 Å, so that form isn't a level layer.", "energies_eV": {"heaped less flat, for the whole cluster (positive if flat is lower)": {"r²SCAN+rVV10": -1.53, "PBEsol": -1.55, "rev-vdW-DF2": -1.62}, "binding per atom, against lone adatoms": {"r²SCAN+rVV10": 2.32, "PBEsol": 1.97, "rev-vdW-DF2": 2.25}, "binding of the last atom, against a lone adatom": {"r²SCAN+rVV10": 3.2, "PBEsol": 3.06, "rev-vdW-DF2": 3.28}, "energy per atom over the bulk metal": {"r²SCAN+rVV10": 2.88, "PBEsol": 2.94, "rev-vdW-DF2": 2.78}, "binding per atom, against free atoms": {"r²SCAN+rVV10": 3.79, "PBEsol": 4.83, "rev-vdW-DF2": 4.38}, "binding against two clusters, of 3 and 2 atoms": {"r²SCAN+rVV10": 4.4, "PBEsol": 5.75, "rev-vdW-DF2": 5.21}}, "agreement_on_the_sign": {"heaped less flat, for the whole cluster (positive if flat is lower)": "all 3 methods agree", "binding per atom, against lone adatoms": "all 3 methods agree"}, "reacted_over_the_lowest_intact_in_r²SCAN+rVV10_eV": -0.9, "structures_in_r²SCAN+rVV10": {"surface_cell_ang": [[11.56, 0.0], [-1.57, 11.45]], "flat": {"shape": "three-dimensional", "raised_atoms": 0, "distances_between_neighbours_ang": [2.2, 2.31, 2.33, 2.35, 2.35, 2.45, 3.28], "each_atom's_nearest_in_the_slab_ang": ["N 2.34, N 2.36, Si 2.38, H 2.68", "N 2.15", "N 2.17, H 2.21, H 2.44", "H 2.04, N 2.25", "N 2.29"], "heights_over_the_clean_slab's_highest_atom_but_H_ang": [0.46, 0.6, -0.18, -0.02, 1.05], "largest_move_of_a_slab_atom_but_H_ang": 1.15, "bader_charge_e": 0.01, "atoms'_Hirshfeld_moments_muB": [0.4, 0.8, 0.5, 0.6, 1.5], "moment_of_the_cell_muB": 4.0, "highest_filled_and_lowest_empty_level_on_the_mesh_from_the_vacuum_eV": [-3.33, -2.67], "binding_within_the_cluster_lifted_off_and_frozen_eV": 13.4, "binding_of_that_frozen_cluster_to_the_slab_eV": 4.03, "distance_to_its_periodic_image_ang": 8.1, "atoms_from_its_middle_ang": ["Ru 1.91 0.73 0.08", "Ru -0.09 1.96 0.22", "Ru 0.68 -1.12 -0.56", "Ru -1.34 0.26 -0.40", "Ru -1.17 -1.82 0.67"], "nearest_slab_atoms_ang": ["H -0.67 -0.48 -2.19", "N 0.00 4.04 -0.33", "N 0.89 -1.79 -2.61", "N -1.37 0.16 -2.65", "N -2.57 -3.35 -0.30", "N 3.02 2.77 -0.16", "N 4.12 0.06 -0.37", "Si 2.30 2.17 -1.78", "H 1.62 -2.50 -2.35", "H 4.03 -0.91 -0.10", "H -3.49 -3.02 0.01", "H 0.80 4.52 0.09", "H -0.83 4.56 -0.02", "H -2.38 -4.25 0.12", "H -3.34 1.68 -1.73", "H 2.59 3.44 0.45", "H 4.74 0.52 0.29", "H 4.03 2.86 -0.10", "Si 1.84 -0.45 -3.32", "N 1.31 1.12 -2.98", "Si 0.12 4.12 -2.10", "H -0.34 -4.89 0.22", "Si -0.34 1.43 -3.30", "N -0.95 2.99 -2.84", "Si 4.46 0.30 -2.09"]}, "heaped": {"shape": "three-dimensional", "raised_atoms": 3, "distances_between_neighbours_ang": [2.28, 2.28, 2.29, 2.29, 2.46, 2.48, 2.51, 2.52, 3.21, 3.25], "each_atom's_nearest_in_the_slab_ang": ["N 2.26", "N 2.19, N 2.20, H 2.33, H 2.42", "N 2.30", "H 2.88, H 2.89", "H 2.75, H 2.89"], "heights_over_the_clean_slab's_highest_atom_but_H_ang": [0.98, -0.74, 1.25, 1.21, 1.17], "largest_move_of_a_slab_atom_but_H_ang": 0.42, "bader_charge_e": -0.16, "atoms'_Hirshfeld_moments_muB": [0.0, 0.0, 0.0, 1.7, -1.7], "moment_of_the_cell_muB": 0.0, "highest_filled_and_lowest_empty_level_on_the_mesh_from_the_vacuum_eV": [-3.41, -2.76], "binding_within_the_cluster_lifted_off_and_frozen_eV": 14.32, "binding_of_that_frozen_cluster_to_the_slab_eV": 4.64, "distance_to_its_periodic_image_ang": 9.3, "atoms_from_its_middle_ang": ["Ru -1.08 -1.24 0.21", "Ru 0.11 0.10 -1.51", "Ru 1.04 1.21 0.47", "Ru 1.18 -1.08 0.43", "Ru -1.24 1.02 0.40"], "nearest_slab_atoms_ang": ["N 0.96 -1.19 -3.07", "N -1.29 0.77 -3.07", "N -2.44 -2.81 -0.68", "N 2.37 2.70 -0.66", "H -1.84 1.12 -2.28", "H 1.44 -1.73 -2.36", "N 1.40 1.61 -3.16", "H 3.29 2.46 -0.29", "H 2.07 3.60 -0.28", "H -2.10 -3.71 -0.33", "H -3.38 -2.61 -0.33", "H -0.24 3.61 -0.39", "Si 2.01 0.06 -3.69", "H 3.63 0.23 -0.39", "Si -0.23 2.00 -3.69", "H -0.06 -4.16 -0.25", "H -4.12 -0.67 -0.23"]}, "reacted": {"shape": "three-dimensional", "distances_between_neighbours_ang": [2.25, 2.27, 2.27, 2.35, 2.42, 2.5, 2.57, 2.64, 3.18, 3.27], "each_atom's_nearest_in_the_slab_ang": ["N 2.15, H 2.26", "N 2.27", "N 2.24", "H 1.73", "H 1.83, N 2.06"], "heights_over_the_clean_slab's_highest_atom_but_H_ang": [-0.11, 0.91, 1.02, 2.31, -0.21], "slab_bonds_parted": {"H–N": 1}, "largest_move_of_a_slab_atom_but_H_ang": 0.33, "bader_charge_e": 0.67, "atoms'_Hirshfeld_moments_muB": [1.4, 0.0, 0.7, -0.9, 0.6], "moment_of_the_cell_muB": 2.0, "highest_filled_and_lowest_empty_level_on_the_mesh_from_the_vacuum_eV": [-3.45, -2.71], "distance_to_its_periodic_image_ang": 9.4, "atoms_from_its_middle_ang": ["Ru -1.12 0.90 -0.90", "Ru 0.85 1.38 0.13", "Ru -1.22 -1.04 0.24", "Ru 0.64 -0.40 1.52", "Ru 0.85 -0.85 -0.99"], "nearest_slab_atoms_ang": ["H 1.76 -1.29 0.53", "N 0.88 -0.78 -3.06", "N -1.17 1.02 -3.05", "N -2.57 -2.56 -0.68", "H -0.38 0.30 -2.95", "N 2.26 2.95 -0.71", "H 3.15 2.57 -0.37", "H -2.20 -3.47 -0.37", "H -3.53 -2.41 -0.37", "H 2.09 3.85 -0.27", "H -0.31 3.90 -0.46", "H 2.79 -2.63 -2.09", "H -0.11 -3.79 -0.26", "H 3.66 0.40 -0.43", "H -4.18 -0.35 -0.22", "Si 1.94 0.38 -3.68", "H -3.47 2.83 -2.05", "Si -0.22 2.33 -3.70", "Si 0.00 -1.88 -4.02", "Si -2.52 -2.54 -2.46", "N -0.91 -2.91 -2.96"]}}, "lone_adatom": {"binding_against_the_free_atom_eV": {"r²SCAN+rVV10": 1.47, "PBEsol": 2.86, "rev-vdW-DF2": 2.13}, "in_r²SCAN+rVV10": {"each_atom's_nearest_in_the_slab_ang": ["N 2.09, N 2.09, Si 2.30, Si 2.31, N 2.37, N 2.40"], "heights_over_the_clean_slab's_highest_atom_but_H_ang": [-0.51], "largest_move_of_a_slab_atom_but_H_ang": 0.25, "bader_charge_e": -0.2, "atoms'_Hirshfeld_moments_muB": [0.0], "moment_of_the_cell_muB": 0.0, "highest_filled_and_lowest_empty_level_on_the_mesh_from_the_vacuum_eV": [-2.61, -0.99]}}, "free_atom's_unpaired_electrons": {"r²SCAN+rVV10": 4.0, "PBEsol": 4.0, "rev-vdW-DF2": 4.0, "HSE06+D3(BJ)": 4.0}, "bulk_metal_cohesive_energy_eV": {"r²SCAN+rVV10": 6.67, "PBEsol": 7.77, "rev-vdW-DF2": 7.16}, "clean_slab_in_r²SCAN+rVV10": {"band_edges_from_the_vacuum_on_a_2x2_mesh_through_Gamma_eV": [-4.8, -0.71]}, "other_runs": "Those of the lone adatom, the clean slab and the other references are in this pair's record of two atoms, and each smaller cluster's in its own.", "notes_on_the_results": {"doubts": ["Under the lone adatom, a slab atom over 4.5 Å away moved by 1.1 Å, so its energy may include a change of the surface itself.", "Under the flat cluster of 4, a slab atom over 4.5 Å away moved by 1.2 Å, so its energy may include a change of the surface itself.", "Under the heaped cluster of 4, a slab atom over 4.5 Å away moved by 1.4 Å, so its energy may include a change of the surface itself.", "An atom of the heaped cluster of 4 lies 0.8 Å below the slab's highest atom but H, and so in the surface or a hollow of it.", "Under the heaped cluster, a slab atom over 4.5 Å away moved by 1.3 Å, so its energy may include a change of the surface itself.", "An atom of the heaped cluster lies 0.7 Å below the slab's highest atom but H, and so in the surface or a hollow of it.", "With 1, 2, 3, 4 and 5 Ru a reacted structure lies lower in r²SCAN+rVV10, so the intact ones that the energies use are only metastable."]}, "run_times": ["relaxations with a learned potential, and not DFT, 5 runs (125 atoms): 1 to 50 s each on one shared H100.", "search for a cluster's structures on the learned potential PET-MAD-S v1.6.0 (125 atoms): 1,039 s on 8 vCPUs (AMD EPYC).", "search for a cluster's structures on the learned potential PET-OMat-S v1.0.0 (125 atoms): 1,062 s on 8 vCPUs (AMD EPYC).", "r²SCAN+rVV10 points of a first look at a cluster, in the DFT code, 9 runs (125 atoms): 248 to 616 s each on 8 vCPUs (AMD EPYC, Intel Xeon).", "r²SCAN+rVV10 points of a first look at a cluster (first steps chosen on PET-MAD-S v1.6.0, corrected to them), in the DFT code, 11 runs (125 atoms): 222 to 1,278 s each on 8 vCPUs (AMD EPYC, Intel Xeon).", "r²SCAN+rVV10 points of a first look at a cluster (first steps chosen on PET-OMat-S v1.0.0, corrected to them), in the DFT code, 5 runs (125 atoms): 220 to 1,116 s each on 8 vCPUs (AMD EPYC, Intel Xeon).", "r²SCAN+rVV10 points that relax a cluster (first steps chosen on PET-OMat-S v1.0.0, corrected to them), in the DFT code, 3 runs (125 atoms): 176 to 723 s each on 8 vCPUs (AMD EPYC).", "r²SCAN+rVV10 points that relax a cluster, in the DFT code, 3 runs (125 atoms): 237 to 582 s each on 8 vCPUs (AMD EPYC, Intel Xeon).", "r²SCAN+rVV10 points that relax a cluster (first steps chosen on PET-MAD-S v1.6.0, corrected to them), in the DFT code, 3 runs (125 atoms): 217 to 1,105 s each on 8 vCPUs (AMD EPYC, Intel Xeon).", "r²SCAN+rVV10 points that relax a cluster, with the search for lower states, in the DFT code, 2 runs (125 atoms): 2,675 to 6,007 s each on 16 vCPUs (AMD EPYC).", "r²SCAN+rVV10 points that relax a cluster, with the search for lower states (first steps chosen on PET-OMat-S v1.0.0, corrected to them), in the DFT code (125 atoms): 2,655 s on 16 vCPUs (AMD EPYC).", "search for a cluster's structures at the lone adatom's depth, on the learned potential PET-MAD-S v1.6.0, 3 runs (125 atoms): 239 to 761 s each on 16 vCPUs (AMD EPYC, Intel Xeon).", "search for a cluster's structures at the lone adatom's depth, on the learned potential PET-OMat-S v1.0.0, 3 runs (125 atoms): 204 to 457 s each on 16 vCPUs (AMD EPYC, Intel Xeon).", "r²SCAN+rVV10 points that relax a cluster, with the search for lower states (first steps chosen on PET-MAD-S v1.6.0, corrected to them), in the DFT code (125 atoms): 2,191 s on 16 vCPUs (AMD EPYC).", "r²SCAN+rVV10 points of a first look at a cluster (first steps chosen on PET-MAD-S v1.6.0, corrected to them), in the DFT code, 10 runs (125 atoms): 27 to 45 s each on one H100.", "r²SCAN+rVV10 points of a first look at a cluster (first steps chosen on PET-OMat-S v1.0.0, corrected to them), in the DFT code, 10 runs (125 atoms): 26 to 41 s each on one H100.", "r²SCAN+rVV10 points that relax a cluster (first steps chosen on PET-MAD-S v1.6.0, corrected to them), in the DFT code, 3 runs (125 atoms): 27 to 45 s each on one H100.", "r²SCAN+rVV10 points that relax a cluster (first steps chosen on PET-OMat-S v1.0.0, corrected to them), in the DFT code, 3 runs (125 atoms): 23 to 39 s each on one H100.", "r²SCAN+rVV10 points that relax a cluster, with the search for lower states (first steps chosen on PET-MAD-S v1.6.0, corrected to them), in the DFT code (125 atoms): 80 s on one H100.", "PBEsol points that relax a cluster, with the search for lower states (first steps chosen on PET-MAD-S v1.6.0, corrected to them), in the DFT code (125 atoms): 52 s on one H100.", "rev-vdW-DF2 points that relax a cluster, with the search for lower states (first steps chosen on PET-MAD-S v1.6.0, corrected to them), in the DFT code (125 atoms): 47 s on one H100.", "r²SCAN+rVV10 single points of a cluster lifted off its slab, with the search for lower states, in the DFT code (5 atoms): 23 s on one H100.", "PBEsol points that relax a cluster, with the search for lower states (first steps chosen on PET-OMat-S v1.0.0, corrected to them), in the DFT code (125 atoms): 665 s on 16 vCPUs (AMD EPYC).", "rev-vdW-DF2 points that relax a cluster, with the search for lower states (first steps chosen on PET-OMat-S v1.0.0, corrected to them), in the DFT code (125 atoms): 1,147 s on 16 vCPUs (AMD EPYC).", "r²SCAN+rVV10 single points of a cluster lifted off its slab, with the search for lower states, in the DFT code (5 atoms): 446 s on 8 vCPUs (AMD EPYC)."]}